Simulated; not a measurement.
{"formula": "GdBiO4", "space_group": "C2/c", "property": "phonon spectrum", "method": {"name": "harmonic phonons by finite displacements in r²SCAN", "program": "The DFT code for the forces and phonopy 4.13 for the interpolation, with our own scripts for the force constants and sums", "known_error": "In our tests of r²SCAN on magnetic insulators, mostly with a U, the highest optical frequency at Γ, without any longitudinal shift, was typically 1% from the measured one and at worst 35% (17 crystals), and the entropy, which lacks the spins' part, up to 22% too low (4)."}, "notes": ["The force constants are from frozen waves at 6 distinct wavevectors, on a superlattice that is at least 10 Å across.", "The LO–TO splitting is from Born charges and ε∞ found by perturbation theory with PBEsol, on the crystal as relaxed in PBEsol, so the longitudinal modes and the highest frequency are less sure than the rest.", "The sums over the modes are given whether or not the crystal survives to each temperature, and leave out anharmonicity, thermal expansion and the spins' part.", "An instability between the calculated wavevectors could be missed, as could a weak one to a uniform strain.", "The Debye temperature is that of a Debye spectrum with the same mean frequency, and can lie far from the usual one, which rests on the sound waves.", "The dispersion's lines are in the reciprocal axes of the conventional cell, and run from Γ up to the wave that doubles the primitive cell. A point with * is interpolated, which is least sure for the lowest branches, and can make a real mode imaginary. At ζ = 0 the longitudinal modes have their shift for that direction.", "Wavevectors q are in the reciprocal axes of the conventional cell. After ≡ comes the shortest equivalent one.", "The vibrations are calculated without spin–orbit coupling, which can shift them with such heavy atoms.", "The remaining notes are on the crystal's structure and ground state.", "The gap in r²SCAN is typically 20 to 30% too narrow, by our tests.", "r²SCAN can choose the wrong magnetic order, or give one to a crystal that really has none."], "values": {"has_imaginary_modes": false, "highest_frequency_cm-1": 654, "optical_frequencies_at_gamma_cm-1": [92, 97, 116, 125, 126, 138, 150, 173, 173, 184, 201, 205, 212, 255, 279, 291, 296, 337, 338, 358, 360, 372, 422, 441, 472, 508, 538, 561, 565, 586, 602, 613, 632], "frequencies_at_zone_boundary_cm-1": {"q = (1/2, 1/2, 1/2)": [54, 71, 90, 103, 104, 114, 122, 137, 143, 154, 162, 164, 199, 210, 238, 268, 274, 292, 296, 309, 323, 346, 361, 380, 420, 426, 438, 472, 526, 532, 561, 567, 578, 605, 628, 654], "q = (1, 0, 0) ≡ (0, 1, 0)": [54, 60, 83, 86, 89, 119, 119, 133, 134, 134, 150, 160, 178, 200, 211, 247, 252, 264, 286, 291, 349, 352, 365, 399, 403, 408, 469, 473, 489, 564, 564, 569, 588, 614, 631, 636], "q = (1/2, 1/2, 0)": [62, 74, 88, 94, 103, 113, 122, 132, 146, 155, 161, 174, 184, 200, 223, 224, 263, 293, 296, 316, 336, 342, 370, 386, 406, 416, 427, 473, 514, 549, 567, 572, 601, 603, 631, 635], "q = (0, 0, 1/2)": [69, 69, 90, 90, 106, 106, 119, 119, 148, 148, 189, 189, 210, 210, 268, 268, 300, 300, 313, 313, 325, 325, 377, 377, 414, 414, 450, 450, 533, 533, 550, 550, 602, 602, 635, 635], "q = (1, 0, 1/2)": [75, 75, 91, 91, 101, 101, 119, 119, 153, 153, 181, 181, 200, 200, 239, 239, 294, 294, 303, 303, 366, 366, 385, 385, 426, 426, 430, 430, 533, 533, 562, 562, 591, 591, 634, 634]}, "dispersion_cm-1": {"(ζ, 0, 0)": {"ζ = 0": [0, 0, 0, 92, 97, 116, 125, 126, 150, 172, 173, 175, 184, 201, 209, 212, 255, 279, 291, 296, 338, 357, 360, 372, 388, 422, 441, 508, 535, 538, 561, 586, 588, 602, 613, 632], "ζ = 1/2*": [63, 66, 90, 97, 105, 116, 121, 126, 147, 156, 162, 177, 183, 199, 214, 224, 270, 276, 309, 315, 328, 360, 368, 378, 411, 411, 429, 477, 506, 559, 563, 572, 602, 603, 626, 639], "ζ = 1": [54, 60, 83, 86, 89, 119, 119, 133, 134, 134, 150, 160, 178, 200, 211, 247, 252, 264, 286, 291, 349, 352, 365, 399, 403, 408, 469, 473, 489, 564, 564, 569, 588, 614, 631, 636]}, "(0, ζ, 0)": {"ζ = 0": [0, 0, 0, 92, 97, 116, 125, 126, 138, 150, 173, 173, 184, 201, 205, 234, 272, 279, 291, 296, 337, 338, 358, 372, 422, 441, 456, 472, 509, 538, 565, 573, 586, 613, 625, 632], "ζ = 1/2*": [35, 37, 65, 89, 98, 107, 121, 123, 138, 146, 163, 168, 188, 202, 206, 238, 265, 269, 288, 309, 326, 349, 352, 390, 415, 426, 464, 473, 496, 553, 565, 572, 587, 613, 626, 636], "ζ = 1": [54, 60, 83, 86, 89, 119, 119, 133, 134, 134, 150, 160, 178, 200, 211, 247, 252, 264, 286, 291, 349, 352, 365, 399, 403, 408, 469, 473, 489, 564, 564, 569, 588, 614, 631, 636]}, "(0, 0, ζ)": {"ζ = 0": [0, 0, 0, 92, 97, 116, 125, 130, 150, 150, 173, 184, 184, 201, 212, 240, 255, 279, 291, 296, 338, 347, 360, 366, 372, 422, 441, 508, 533, 538, 561, 586, 600, 602, 613, 632], "ζ = 1/4*": [45, 46, 82, 94, 111, 115, 116, 126, 135, 158, 170, 191, 198, 207, 238, 264, 283, 284, 293, 300, 332, 347, 358, 381, 382, 421, 442, 479, 532, 539, 551, 573, 597, 603, 625, 639], "ζ = 1/2": [69, 69, 90, 90, 106, 106, 119, 119, 148, 148, 189, 189, 210, 210, 268, 268, 300, 300, 313, 313, 325, 325, 377, 377, 414, 414, 450, 450, 533, 533, 550, 550, 602, 602, 635, 635]}}, "density_of_states": {"bin_width_cm-1": 40, "percent_of_modes": [0, 5, 12, 10, 8, 5, 7, 8, 6, 6, 7, 3, 3, 5, 7, 7, 1]}, "mean_frequency_cm-1": 313, "mean_frequency_by_element_cm-1": {"Gd": 135, "Bi": 147, "O": 399}, "debye_temperature_of_the_mean_frequency_K": 601, "widest_gap_cm-1": 0, "zero_point_energy_meV_per_atom": 58.2, "vibrational_free_energy_meV_per_atom": {"50 K": 58, "100 K": 56, "200 K": 44, "298 K": 25, "600 K": -72, "1000 K": -257}, "vibrational_entropy_J_per_K_mol_atoms": {"50 K": 1.9, "100 K": 6.4, "200 K": 15.3, "298 K": 22.6, "600 K": 38.1, "1000 K": 50.3}, "isochoric_heat_capacity_J_per_K_mol_atoms": {"50 K": 4.0, "100 K": 9.3, "200 K": 16.5, "298 K": 20.1, "600 K": 23.5, "1000 K": 24.4}, "isochoric_specific_heat_at_298_K_J_per_g_K": 0.28, "mean_on_site_force_constant_N_per_m": {"Gd": 204, "Bi": 422, "O": 172}, "rms_displacement_along_one_axis_at_298_K_Å": {"Gd": 0.067, "Bi": 0.064, "O": 0.085}, "rms_displacement_along_one_axis_at_0_K_Å": {"Gd": 0.031, "Bi": 0.028, "O": 0.057}, "rms_displacement_by_axis_at_298_K_Å": {"Gd": {"a": 0.067, "b": 0.066, "c": 0.07}, "Bi": {"a": 0.062, "b": 0.068, "c": 0.056}, "O": {"a": 0.085, "b": 0.082, "c": 0.088}}}, "structure": {"cell": {"a": 7.266, "b": 11.217, "c": 5.268, "beta": 130.63}, "sites": [["Gd", "4e", 0, 0.1359, 0.25], ["Bi", "4e", 0, 0.6015, 0.25], ["O", "8f", 0.1711, 0.2831, 0.6674], ["O", "8f", 0.2429, 0.4719, 0.2311]], "relaxed_in": "r²SCAN", "starting_structure": "a guess, made by putting other elements into another crystal's structure, and relaxing or resizing it with learned potentials"}, "ground_state": {"method": "r²SCAN", "program": "dft", "energy_above_hull_meV_per_atom": 6, "magnetic_order": "antiferromagnetic"}, "notes_on_the_results": {"notes": ["The optical frequencies at Γ are without the shift of the longitudinal modes, which takes none above the highest.", "The zone's boundary is listed only where a wave doubles the cell. The softest mode there has 70% of its kinetic energy on Bi, 16% on Gd and 14% on O. O moves furthest.", "The spectrum has no gap wider than 6 cm⁻¹.", "The forces are those of its calculated antiferromagnetic order at 0 K.", "The remaining notes are on the crystal's structure and ground state.", "The crystal lies 6 meV per atom above another structure of this formula, one built by analogy with a form of PrBiO₄, in space group P2_1/c."]}, "run_times": {"this_property": ["r²SCAN single point, 85 runs (spin-polarised): from 21 s (12 atoms, 192 k-points) to 2.0 min (24 atoms, 96 k-points) on 16 vCPUs, summing to 77 min.", "PBEsol single point, 3 runs (12 atoms, spin-polarised): from 17 s (60 k-points) to 50 s (256 k-points) on 4 vCPUs (AMD EPYC), summing to 1.8 min.", "PBEsol relaxation (12 atoms, 128 k-points, spin-polarised, 7 steps): 18 s on 16 vCPUs (AMD EPYC).", "PBEsol single point with band energies (12 atoms, 224 k-points, bands at 215 k-points, spin-polarised): 30 s on 16 vCPUs (AMD EPYC).", "PBEsol single point with band energies (12 atoms, 224 k-points, bands at 10 k-points, spin-polarised): 41 s on 4 vCPUs (AMD EPYC).", "PBEsol DFPT permittivity and Born charges with their ground state (12 atoms, 224 k-points, 256-point k-mesh for the field's response in a reduced basis, 1,600-point k-mesh for the sum of the electric susceptibility, spin-polarised): 5.8 min on 16 vCPUs (AMD EPYC).", "phonopy, phonon spectrum and thermal properties from given force constants (12 atoms): 18 s on 4 vCPUs (Intel Xeon).", "phonopy, phonon density of states from given force constants (12 atoms): 8 s on 4 vCPUs (Intel Xeon).", "phonopy, phonon dispersion from given force constants (12 atoms): 2 s on 4 vCPUs (Intel Xeon).", "Together these used 23 vCPU-hours."]}}